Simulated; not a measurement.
{"series": "The 180° wall on (100), with the tetragonal pattern kept and the polar layers in register, moving so that each oxygen stays within its own tetrahedron of cations, in bulk Hf₀.₅Zr₀.₅O₂ (ordered, in planes that alternate along c) that is strained across its polar axis", "what_changes": "the biaxial strain", "about": "These values are gathered from the members' own records, and the series may have further members that aren't given here. A pair of members is compared in the methods that have both. The methods disagree on it if two put it in opposite orders, each by more than any stated margin, and it's otherwise too close to tell if one is within that margin. Signs are counted likewise. A percentage is null where the mean size is within the margin. Agreement between methods doesn't show that they're right.", "quantities": [{"quantity": "the wall's energy, in mJ/m²", "methods_and_checks": ["Plane-wave PAW DFT at 0 K in the DFT code. r²SCAN+rVV10, r²SCAN and PBEsol each have their own structures, and the LDA and HSE06 are single points on the first's, scaled to their own lattices. No directly measured wall energy was found to check these against."], "members": [{"member": "−3%", "note": "In r²SCAN+rVV10: The cell's two walls aren't alike, so the energy rests on their mean, while the step is one's.", "r²SCAN+rVV10": 314.1, "r²SCAN": 293.4, "PBEsol": 273.7, "LDA": 281.3, "HSE06": 264.7}, {"member": "−2%", "note": "In r²SCAN+rVV10: The cell's two walls aren't alike, so the energy rests on their mean, while the step is one's.", "r²SCAN+rVV10": 293.5, "r²SCAN": 270.9, "PBEsol": 255.0, "LDA": 267.7, "HSE06": 242.2}, {"member": "−1%", "note": "In r²SCAN+rVV10: The cell's two walls aren't alike, so the energy rests on their mean, while the step is one's.", "r²SCAN+rVV10": 273.0, "r²SCAN": 248.6, "PBEsol": 237.2, "LDA": 254.8, "HSE06": 221.4}, {"member": "0%", "note": "In r²SCAN+rVV10: The cell's two walls aren't alike, so the energy rests on their mean, while the step is one's.", "r²SCAN+rVV10": 251.7, "r²SCAN": 225.3, "PBEsol": 219.3, "LDA": 242.3, "HSE06": 199.0}, {"member": "+1%", "note": "In r²SCAN+rVV10: The cell's two walls aren't alike, so the energy rests on their mean, while the step is one's.", "r²SCAN+rVV10": 227.6, "r²SCAN": 199.5, "PBEsol": 199.4, "LDA": 228.2, "HSE06": 175.3}, {"member": "+2%", "note": "In r²SCAN+rVV10: The cell's two walls aren't alike, so the energy rests on their mean, while the step is one's. So this form may be only metastable.", "r²SCAN": 170.4, "PBEsol": 176.2, "LDA": 211.8, "HSE06": 148.5}]}, {"quantity": "the barrier to one step of the whole wall, in mJ/m²", "methods_and_checks": ["Plane-wave PAW DFT at 0 K in the DFT code. r²SCAN+rVV10, r²SCAN and PBEsol each have their own structures, and the LDA and HSE06 are single points on the first's, scaled to their own lattices. These barriers are for a periodic cell, and none has been checked against a measurement. In AlN eight defects' effects on one changed by 100% of their mean size, on average, in a cell of twice the area."], "members": [{"member": "−3%", "note": "In r²SCAN+rVV10: The cell's two walls aren't alike, so the energy rests on their mean, while the step is one's.", "r²SCAN+rVV10": 63.1, "r²SCAN": 68.3, "PBEsol": 70.7, "LDA": 67.7, "HSE06": 62.1}, {"member": "−2%", "note": "In r²SCAN+rVV10: The cell's two walls aren't alike, so the energy rests on their mean, while the step is one's.", "r²SCAN+rVV10": 77.0, "r²SCAN": 82.1, "PBEsol": 81.6, "LDA": 80.7, "HSE06": 77.1}, {"member": "−1%", "note": "In r²SCAN+rVV10: The cell's two walls aren't alike, so the energy rests on their mean, while the step is one's.", "r²SCAN+rVV10": 89.8, "r²SCAN": 94.7, "PBEsol": 95.5, "LDA": 93.7, "HSE06": 90.3}, {"member": "0%", "note": "In r²SCAN+rVV10: The cell's two walls aren't alike, so the energy rests on their mean, while the step is one's.", "r²SCAN+rVV10": 100.3, "r²SCAN": 104.4, "PBEsol": 106.5, "LDA": 106.9, "HSE06": 101.7}, {"member": "+1%", "note": "In r²SCAN+rVV10: The cell's two walls aren't alike, so the energy rests on their mean, while the step is one's.", "r²SCAN+rVV10": 108.1, "r²SCAN": 108.3, "PBEsol": 114.7, "LDA": 121.2, "HSE06": 109.4}, {"member": "+2%", "note": "In r²SCAN+rVV10: The cell's two walls aren't alike, so the energy rests on their mean, while the step is one's. So this form may be only metastable.", "r²SCAN+rVV10": 105.2, "r²SCAN": 94.3, "PBEsol": 111.6, "LDA": 129.9, "HSE06": 102.3}], "agreement": {"margin": 2.0, "all methods": {"on_each_member's_sign": {"agree": 6, "disagree": 0}, "on_each_pair's_order": {"agree": 12, "disagree": 2, "too_close_to_tell": 1}}, "r²SCAN against r²SCAN+rVV10": {"on_each_member's_sign": {"agree": 6, "disagree": 0}, "on_each_pair's_order": {"agree": 13, "disagree": 1, "too_close_to_tell": 1}, "mean_difference": 1.43, "mean_absolute_difference_as_percent_of_the_mean_size": 5.6, "mean_absolute_difference_in_changes_between_members_as_percent_of_their_mean_size": 30.0}, "PBEsol against r²SCAN+rVV10": {"on_each_member's_sign": {"agree": 6, "disagree": 0}, "on_each_pair's_order": {"agree": 15, "disagree": 0}, "mean_difference": 6.18, "mean_absolute_difference_as_percent_of_the_mean_size": 6.8, "mean_absolute_difference_in_changes_between_members_as_percent_of_their_mean_size": 5.6}, "LDA against r²SCAN+rVV10": {"on_each_member's_sign": {"agree": 6, "disagree": 0}, "on_each_pair's_order": {"agree": 14, "disagree": 1}, "mean_difference": 9.43, "mean_absolute_difference_as_percent_of_the_mean_size": 10.4, "mean_absolute_difference_in_changes_between_members_as_percent_of_their_mean_size": 42.0}, "HSE06 against r²SCAN+rVV10": {"on_each_member's_sign": {"agree": 6, "disagree": 0}, "on_each_pair's_order": {"agree": 14, "disagree": 0, "too_close_to_tell": 1}, "mean_difference": -0.1, "mean_absolute_difference_as_percent_of_the_mean_size": 1.3, "mean_absolute_difference_in_changes_between_members_as_percent_of_their_mean_size": 9.0}}}]}